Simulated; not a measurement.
{"property": "nucleation of a metal on a surface: a small cluster, flat against heaped", "metal": "Pt", "atoms": 6, "substrate": "bare TiN(100)", "series": ["Pt clusters on bare TiN(100), by the number of atoms", "Clusters of 6 atoms on bare TiN(100), by the metal", "Clusters of 6 Pt atoms, by the substrate"], "slab": "The slab was cut from the bulk crystal, with 4 atomic layers. The lowest 2 are held at the bulk's places. Its cell has 104 atoms. ", "method": "Plane-wave PAW DFT, with a dipole correction, a 3×3 k-mesh and 0.15 eV of Gaussian smearing, from which the energies are extrapolated to none. r²SCAN+rVV10 (cutoff 570 eV) chose the structures. RPBE (510 eV) and PBEsol (510 eV) relaxed those again wherever they give a value, with no wider search. All are on r²SCAN+rVV10's lattice. In the DFT code each final energy had a search for lower electronic states with collinear spins, which doesn't try every magnetic order. There is no spin–orbit, zero-point or thermal term, and no vibrations were calculated. The free atom is in each method's lowest state, which needn't be the real atom's.", "search": "The learned potentials PET-MAD-S v1.6.0 and PET-OMat-S v1.0.0 (with D3) and a third one relaxed 510 random, grown and altered starts, and any that split or came within 4.3 Å of its periodic image was dropped. r²SCAN+rVV10 at 450 eV on a 2×2 k-mesh shifted off Γ began to relax 21 of their low structures, and went on with 4, of which 2 had the full settings. A potential also chose some of the relaxations' steps, but every structure here ends on DFT's own forces (at most 0.06 eV/Å, or 0.08 in the other relaxed methods).", "definitions": "A cluster is heaped if an atom sits on top of others, or stands over 1.2 Å above one and clearly further from the slab, so an upright one counts. Any other is called flat, and can be tilted, puckered or even three-dimensional. Either may be a saddle. One under which a bond of the slab has parted counts apart, as reacted. Reactions, alloying and defects weren't searched for. But for their difference, the energies are of the lower of flat and heaped, and a positive binding is a gain.", "known_errors": "This method missed our own marks against measurements. In r²SCAN+rVV10, dimers' binding on metals had a median error of 47% (0.09 eV; always guessing the measured median gives 34%), too strong in 6 of 14, with the right sign in 10 of 11 changes over 0.1 eV. Lone atoms' binding, nearly all on metals, had a median error of 26% (0.53 eV; always guessing the measured median gives 15%), too strong in 21 of 26, with the right sign in 48 of 62 changes over 0.1 eV. Whether the flat cluster of six is the lower gave the observed wetting in 50 of 59 pairs, and wrongly said 'wets' in 9 and 'does not wet' in 0, while guessing that metals alone are wetted gets 50. No nitride, silica or passivated face was among these. A search of twice the effort from another seed, on 25 random pairs of this sort, ended over 0.1 eV lower for 8 of 129 structures and as much higher for 1 (by at most 1.2 eV, or 11% of that one's binding against free atoms). It found 6 forms that the first hadn't, and missed 3. With a denser mesh (and a metal one layer thicker) or a wider sheet, the binding per atom of 12 clusters of four against free atoms moved by at most 0.09 eV (2%). Heaped less flat moved by at most 0.11 eV (10% of its mean size), but for one case whose new search missed the lowest heap, by 2.0 eV.", "doubts": ["Some of these results are doubtful; see the notes after them."], "energies_eV": {"heaped less flat, for the whole cluster (positive if flat is lower)": {"r²SCAN+rVV10": 0.19, "RPBE": 0.39, "PBEsol": -0.89}, "binding per atom, against lone adatoms": {"r²SCAN+rVV10": 0.84, "RPBE": 0.68, "PBEsol": 1.06}, "binding of the last atom, against a lone adatom": {"r²SCAN+rVV10": 1.43, "RPBE": 1.19, "PBEsol": 1.79}, "energy per atom over the bulk metal": {"r²SCAN+rVV10": 0.98, "RPBE": 0.72, "PBEsol": 1.03}, "binding per atom, against free atoms": {"r²SCAN+rVV10": 5.13, "RPBE": 4.11, "PBEsol": 5.39}, "binding against two clusters, of 4 and 2 atoms": {"r²SCAN+rVV10": 1.55, "RPBE": 1.5, "PBEsol": 1.78}, "binding against two clusters, of 3 and 3 atoms": {"r²SCAN+rVV10": 1.29, "RPBE": 1.03, "PBEsol": 1.4}}, "agreement_on_the_sign": {"heaped less flat, for the whole cluster (positive if flat is lower)": "the methods disagree", "binding per atom, against lone adatoms": "all 3 methods agree"}, "structures_in_r²SCAN+rVV10": {"surface_cell_ang": [[10.77, 0.0], [0.0, 10.77]], "flat": {"shape": "planar", "raised_atoms": 0, "distances_between_neighbours_ang": [2.56, 2.56, 2.56, 2.56, 2.57, 2.57, 2.84, 2.85, 3.24], "each_atom's_nearest_in_the_slab_ang": ["Ti 2.38", "Ti 2.55, Ti 2.81", "Ti 2.43", "Ti 2.57, Ti 2.62, N 2.85, N 2.94", "Ti 2.43", "Ti 2.58, Ti 2.60, N 2.85, N 2.94"], "heights_over_the_clean_slab's_highest_atom_but_H_ang": [2.39, 2.37, 2.46, 2.27, 2.46, 2.27], "largest_move_of_a_slab_atom_but_H_ang": 0.43, "bader_charge_e": -2.55, "atoms'_Hirshfeld_moments_muB": [0.0, 0.0, 0.0, 0.0, 0.0, 0.0], "moment_of_the_cell_muB": 0.0, "work_function_eV": 4.31, "binding_within_the_cluster_lifted_off_and_frozen_eV": 18.39, "binding_of_that_frozen_cluster_to_the_slab_eV": 12.41, "distance_to_its_periodic_image_ang": 5.7, "atoms_from_its_middle_ang": ["Pt 0.82 1.23 0.02", "Pt -1.57 -2.35 0.00", "Pt -1.29 2.69 0.09", "Pt 0.88 -1.60 -0.10", "Pt 2.98 -0.16 0.09", "Pt -1.82 0.19 -0.10"], "nearest_slab_atoms_ang": ["Ti 1.13 1.69 -2.29", "Ti 3.57 0.02 -2.26", "Ti -1.35 3.31 -2.26", "Ti -2.17 -3.24 -2.31", "Ti -0.53 -0.79 -2.10", "Ti -3.00 0.83 -2.33", "Ti 1.92 -2.46 -2.35", "N 1.52 -0.37 -2.58", "N -0.93 1.26 -2.58", "N -2.64 -1.22 -2.54", "N -0.11 -2.90 -2.54", "N 4.02 -2.06 -2.41", "N -3.45 2.92 -2.40"]}, "heaped": {"shape": "three-dimensional", "raised_atoms": 2, "distances_between_neighbours_ang": [2.52, 2.52, 2.57, 2.57, 2.66, 2.7, 2.7, 2.8, 2.92, 2.92], "each_atom's_nearest_in_the_slab_ang": ["N 2.04", "N 2.00", "N 2.00", "Ti 3.64", "N 2.04", "Ti 3.64"], "heights_over_the_clean_slab's_highest_atom_but_H_ang": [1.84, 1.81, 1.81, 3.6, 1.85, 3.6], "largest_move_of_a_slab_atom_but_H_ang": 0.18, "bader_charge_e": -1.8, "atoms'_Hirshfeld_moments_muB": [0.0, 0.0, 0.0, 0.0, 0.0, 0.0], "moment_of_the_cell_muB": 0.0, "work_function_eV": 4.54, "binding_within_the_cluster_lifted_off_and_frozen_eV": 17.26, "binding_of_that_frozen_cluster_to_the_slab_eV": 13.36, "distance_to_its_periodic_image_ang": 5.0, "atoms_from_its_middle_ang": ["Pt -2.94 0.46 -0.57", "Pt 0.60 1.27 -0.61", "Pt -0.60 -1.27 -0.61", "Pt 1.15 -0.68 1.18", "Pt 2.94 -0.46 -0.57", "Pt -1.15 0.68 1.18"], "nearest_slab_atoms_ang": ["N 0.86 1.27 -2.59", "N -0.86 -1.28 -2.59", "N -3.37 0.42 -2.57", "N 3.37 -0.42 -2.57", "Ti -1.27 0.92 -2.45", "Ti 1.27 -0.92 -2.45", "Ti 0.41 3.35 -2.48", "Ti -0.41 -3.36 -2.48", "Ti 2.91 1.70 -2.47", "Ti -2.91 -1.71 -2.47", "Ti -3.75 2.52 -2.51", "Ti 3.76 -2.53 -2.51", "Ti -5.38 0.00 -2.44", "N -1.67 2.93 -2.49", "N 1.67 -2.93 -2.49"]}}, "lone_adatom": {"binding_against_the_free_atom_eV": {"r²SCAN+rVV10": 4.3, "RPBE": 3.43, "PBEsol": 4.32}, "in_r²SCAN+rVV10": {"each_atom's_nearest_in_the_slab_ang": ["Ti 2.50, Ti 2.50, N 2.74, N 2.74"], "heights_over_the_clean_slab's_highest_atom_but_H_ang": [2.09], "largest_move_of_a_slab_atom_but_H_ang": 0.22, "bader_charge_e": -0.84, "atoms'_Hirshfeld_moments_muB": [0.0], "moment_of_the_cell_muB": 0.0, "work_function_eV": 3.57}}, "free_atom's_unpaired_electrons": {"r²SCAN+rVV10": 2.0, "RPBE": 2.0, "PBEsol": 2.0}, "bulk_metal_cohesive_energy_eV": {"r²SCAN+rVV10": 6.11, "RPBE": 4.83, "PBEsol": 6.41}, "clean_slab_in_r²SCAN+rVV10": {"work_function_eV": 2.77}, "other_runs": "Those of the lone adatom, the clean slab and the other references are in this pair's record of two atoms, and each smaller cluster's in its own.", "notes_on_the_results": {"doubts": ["With 4, 5 and 6 Pt a learned potential gave a lower structure that came too near its periodic image, such as an endless chain, so a larger cell may hold a lower and longer shape.", "The program questioned the state or energy of the free atom in PBEsol (fractionally_occupied_shell)."]}, "run_times": ["relaxations with a learned potential, and not DFT, 5 runs (110 atoms): 2 to 29 s each on one shared H100.", "search for a cluster's structures on the learned potential PET-MAD-S v1.6.0 (110 atoms): 304 s on 8 vCPUs (Intel Xeon).", "search for a cluster's structures on the learned potential PET-OMat-S v1.0.0 (110 atoms): 320 s on 8 vCPUs (AMD EPYC).", "r²SCAN+rVV10 points of a first look at a cluster, in the DFT code, 8 runs (110 atoms): 76 to 171 s each on 8 vCPUs (AMD EPYC, Intel Xeon).", "r²SCAN+rVV10 points of a first look at a cluster (first steps chosen on PET-MAD-S v1.6.0, corrected to them), in the DFT code, 7 runs (110 atoms): 91 to 178 s each on 8 vCPUs (AMD EPYC, Intel Xeon).", "r²SCAN+rVV10 points of a first look at a cluster (first steps chosen on PET-OMat-S v1.0.0, corrected to them), in the DFT code, 6 runs (110 atoms): 110 to 150 s each on 8 vCPUs (AMD EPYC, Intel Xeon).", "r²SCAN+rVV10 points that relax a cluster, with the search for lower states (first steps chosen on PET-MAD-S v1.6.0, corrected to them), in the DFT code, 2 runs (110 atoms): 428 to 753 s each on 32 vCPUs (AMD EPYC).", "RPBE points that relax a cluster, with the search for lower states (first steps chosen on PET-MAD-S v1.6.0, corrected to them), in the DFT code, 2 runs (110 atoms): 269 to 371 s each on 32 vCPUs (AMD EPYC, Intel Xeon).", "PBEsol points that relax a cluster, with the search for lower states (first steps chosen on PET-MAD-S v1.6.0, corrected to them), in the DFT code, 2 runs (110 atoms): 246 to 271 s each on 32 vCPUs (AMD EPYC).", "r²SCAN+rVV10 single points of a cluster lifted off its slab, with the search for lower states, in the DFT code, 2 runs (6 atoms): 243 to 983 s each on 8 vCPUs (AMD EPYC, Intel Xeon)."]}